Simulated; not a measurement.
{"formula": "Y2Pd2O5", "space_group": "P4_2/m", "property": "infrared spectrum", "method": {"name": "r²SCAN, from the harmonic vibrations at Γ and the Born charges", "program": "dft", "known_error": "In our tests of r²SCAN on 200 measured infrared and Raman lines of 41 crystals, half of the frequencies were within 1.6% and nine in ten within 7%, soft ones worst, but no intensity was compared with a measurement."}, "notes": ["By symmetry, the optical modes are 7Ag + 8Bg + 6Eg, seen in Raman spectra alone; 5Au + 7Eu, seen in infrared spectra alone; and 5Bu, seen in neither.", "Only a few kinds of bond are examined in naming a mode's motion, so it may also stretch others.", "The lines are at their harmonic, transverse frequencies. Stability away from Γ wasn't calculated. Intensities are areas, averaged over directions and for a mole of the formula as it's written. A relative one has the largest as 100, and is null where symmetry forbids the line. Brackets give the direction of the field that is absorbed. Only the main shares of the kinetic energy are given.", "The remaining notes are on the crystal's structure and ground state.", "In our tests on compounds of Rh, Ir, Pd, Pt or Au with oxygen or a halogen, the gap in r²SCAN was typically 30 to 50% narrower than HSE06's, which may itself be too wide."], "structure": {"cell": {"a": 6.405, "c": 5.465}, "sites": [["Y", "4j", 0.1028, 0.2557, 0], ["Pd", "4j", 0.4046, 0.703, 0], ["O", "2e", 0, 0, 0.25], ["O", "8k", 0.1891, 0.6064, 0.2415]], "relaxed_in": "r²SCAN", "starting_structure": "a guess, made by putting other elements into another crystal's structure, and relaxing or resizing it with learned potentials"}, "values": {"infrared_active_lines": 12, "strongest_line_cm-1": 456, "its_intensity_km_per_mol": 1631, "total_intensity_km_per_mol": 5818, "highest_polar_longitudinal_frequency_cm-1": 647, "lines": [{"frequency_cm-1": 112, "symmetry": "Eg", "relative_intensity": null, "raman_active": true, "kinetic_energy": "Y 49%, Pd 26%, O 25%"}, {"frequency_cm-1": 121, "symmetry": "Eu (⊥ c)", "relative_intensity": 19, "raman_active": false, "kinetic_energy": "Y 67%, Pd 28%"}, {"frequency_cm-1": 122, "symmetry": "Au (∥ c)", "relative_intensity": 12, "raman_active": false, "kinetic_energy": "Y 52%, Pd 35%"}, {"frequency_cm-1": 125, "symmetry": "Ag", "relative_intensity": null, "raman_active": true, "kinetic_energy": "Y 60%, Pd 29%"}, {"frequency_cm-1": 140, "symmetry": "Bg", "relative_intensity": null, "raman_active": true, "kinetic_energy": "Y 50%, Pd 42%"}, {"frequency_cm-1": 155, "symmetry": "Eu (⊥ c)", "relative_intensity": 8, "raman_active": false, "kinetic_energy": "Y 59%, Pd 40%"}, {"frequency_cm-1": 159, "symmetry": "Bg", "relative_intensity": null, "raman_active": true, "kinetic_energy": "Pd 93%"}, {"frequency_cm-1": 161, "symmetry": "Eg", "relative_intensity": null, "raman_active": true, "kinetic_energy": "Y 45%, Pd 39%, O 16%"}, {"frequency_cm-1": 175, "symmetry": "Ag", "relative_intensity": null, "raman_active": true, "kinetic_energy": "Pd 59%, Y 33%"}, {"frequency_cm-1": 177, "symmetry": "Bg", "relative_intensity": null, "raman_active": true, "kinetic_energy": "Y 66%, Pd 28%"}, {"frequency_cm-1": 186, "symmetry": "Ag", "relative_intensity": null, "raman_active": true, "kinetic_energy": "Pd 88%"}, {"frequency_cm-1": 200, "symmetry": "Bu", "relative_intensity": null, "raman_active": false, "kinetic_energy": "Y 63%, Pd 26%"}, {"frequency_cm-1": 201, "symmetry": "Eu (⊥ c)", "relative_intensity": 15, "raman_active": false, "kinetic_energy": "Pd 62%, Y 28%"}, {"frequency_cm-1": 205, "symmetry": "Bg", "relative_intensity": null, "raman_active": true, "kinetic_energy": "Y 78%"}, {"frequency_cm-1": 253, "symmetry": "Bu", "relative_intensity": null, "raman_active": false, "kinetic_energy": "Pd 46%, Y 33%, O 21%"}, {"frequency_cm-1": 260, "symmetry": "Ag", "relative_intensity": null, "raman_active": true, "kinetic_energy": "Y 92%"}, {"frequency_cm-1": 265, "symmetry": "Bu", "relative_intensity": null, "raman_active": false, "kinetic_energy": "O 84%"}, {"frequency_cm-1": 281, "symmetry": "Eg", "relative_intensity": null, "raman_active": true, "kinetic_energy": "O 75%, Pd 20%"}, {"frequency_cm-1": 319, "symmetry": "Au (∥ c)", "relative_intensity": 28, "raman_active": false, "kinetic_energy": "O 94%"}, {"frequency_cm-1": 342, "symmetry": "Eu (⊥ c)", "relative_intensity": 48, "raman_active": false, "kinetic_energy": "O 93%"}, {"frequency_cm-1": 358, "symmetry": "Au (∥ c)", "relative_intensity": 23, "raman_active": false, "kinetic_energy": "O 92%"}, {"frequency_cm-1": 372, "symmetry": "Eg", "relative_intensity": null, "raman_active": true, "kinetic_energy": "O 96%"}, {"frequency_cm-1": 390, "symmetry": "Ag", "relative_intensity": null, "raman_active": true, "kinetic_energy": "O 88%"}, {"frequency_cm-1": 399, "symmetry": "Bg", "relative_intensity": null, "raman_active": true, "kinetic_energy": "O 94%"}, {"frequency_cm-1": 451, "symmetry": "Bu", "relative_intensity": null, "raman_active": false, "kinetic_energy": "O 85%", "motion": "stretches Pd–O"}, {"frequency_cm-1": 456, "symmetry": "Eu (⊥ c)", "relative_intensity": 100, "raman_active": false, "kinetic_energy": "O 87%"}, {"frequency_cm-1": 463, "symmetry": "Eg", "relative_intensity": null, "raman_active": true, "kinetic_energy": "O 98%"}, {"frequency_cm-1": 468, "symmetry": "Au (∥ c)", "relative_intensity": 6, "raman_active": false, "kinetic_energy": "O 100%", "motion": "stretches Pd–O"}, {"frequency_cm-1": 524, "symmetry": "Eu (⊥ c)", "relative_intensity": 24, "raman_active": false, "kinetic_energy": "O 94%"}, {"frequency_cm-1": 530, "symmetry": "Bg", "relative_intensity": null, "raman_active": true, "kinetic_energy": "O 81%, Pd 18%", "motion": "stretches Pd–O"}, {"frequency_cm-1": 530, "symmetry": "Ag", "relative_intensity": null, "raman_active": true, "kinetic_energy": "O 98%"}, {"frequency_cm-1": 565, "symmetry": "Bu", "relative_intensity": null, "raman_active": false, "kinetic_energy": "O 99%", "motion": "stretches Pd–O"}, {"frequency_cm-1": 566, "symmetry": "Eg", "relative_intensity": null, "raman_active": true, "kinetic_energy": "O 89%", "motion": "stretches Pd–O"}, {"frequency_cm-1": 579, "symmetry": "Bg", "relative_intensity": null, "raman_active": true, "kinetic_energy": "O 96%"}, {"frequency_cm-1": 582, "symmetry": "Au (∥ c)", "relative_intensity": 67, "raman_active": false, "kinetic_energy": "O 84%, Pd 16%", "motion": "stretches Pd–O"}, {"frequency_cm-1": 584, "symmetry": "Ag", "relative_intensity": null, "raman_active": true, "kinetic_energy": "O 90%", "motion": "stretches Pd–O"}, {"frequency_cm-1": 608, "symmetry": "Eu (⊥ c)", "relative_intensity": 7, "raman_active": false, "kinetic_energy": "O 93%", "motion": "stretches Pd–O"}, {"frequency_cm-1": 619, "symmetry": "Bg", "relative_intensity": null, "raman_active": true, "kinetic_energy": "O 100%", "motion": "stretches Pd–O"}]}, "ground_state": {"method": "r²SCAN", "program": "dft", "energy_above_hull_meV_per_atom": 3, "magnetic_order": "none"}, "notes_on_the_results": {"notes": ["The Born charges, as means over directions and each element's atoms, are 4.38 for Y, 0.95 for Pd and −2.13 for O. A line's dipole needn't follow from the mean Born charges, since their principal values run from −0.44 to 1.71 for Pd and from −2.99 to −1.48 for O."]}, "run_times": {"this_property": ["r²SCAN DFPT Γ-point phonons, permittivity and Born charges with their ground state (18 atoms, 72 k-points, further k-points of its own for the field's response): 38 s on 16 vCPUs (Intel Xeon)."]}}